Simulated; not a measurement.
{"formula": "Ba3AlO4F", "space_group": "Pnma", "property": "dielectric response", "method": {"name": "r²SCAN perturbation theory, at 0 K", "program": "dft", "known_error": "In our tests against measurements, in r²SCAN, electronic permittivities of main-group and closed-shell compounds were typically 4% too high (65 crystals), and static ones under 20 were 4% off (85, mostly measured at room temperature)."}, "notes": ["The indices and the reflectance, at normal incidence, hold well below the gap and above the vibrations, and the polarisability is by Clausius and Mossotti's relation. A single permittivity is a mean over directions, and the single index and the reflectance follow from the mean electronic permittivity. The principal indices are listed lowest first, and the birefringence is their spread.", "Tensors have x along a and y in the plane of a and b, and a Born tensor is that of the atom at its site's listed position, with a row for each direction of the field. An element's sites are numbered in the structure's order.", "The listed frequencies are harmonic, at Γ and transverse, with each degenerate set given once. Stability away from Γ wasn't calculated.", "The remaining notes are on the crystal's structure and ground state.", "The gap in r²SCAN is typically 20 to 30% too narrow, by our tests."], "values": {"static_permittivity": 15.7, "electronic_permittivity": 3.39, "ionic_permittivity": 12.3, "refractive_index": 1.84, "principal_refractive_indices": [1.822, 1.848, 1.853], "birefringence": 0.031, "reflectance_below_the_gap": 0.088, "electronic_polarisability_Å3_per_formula_unit": 16.3, "static_permittivity_tensor": [[16.6, 0, 0], [0, 14.5, 0], [0, 0, 15.9]], "electronic_permittivity_tensor": [[3.41, 0, 0], [0, 3.44, 0], [0, 0, 3.32]], "born_charges_e": [{"site": "Ba1", "mean": 2.68, "tensor": [[2.39, 0, -0.03], [0, 2.82, 0], [-0.08, 0, 2.82]]}, {"site": "Ba2", "mean": 2.64, "tensor": [[2.8, -0.02, 0.17], [0.01, 2.7, 0.24], [0.17, 0.25, 2.43]]}, {"site": "Al", "mean": 2.3, "tensor": [[2.31, 0, 0.04], [0, 2.44, 0], [0.05, 0, 2.17]]}, {"site": "O1", "mean": -2.26, "tensor": [[-2.45, 0, 0.04], [0, -2.12, 0], [0.08, 0, -2.2]]}, {"site": "O2", "mean": -2.23, "tensor": [[-2.17, 0, -0.1], [0, -2.32, 0], [-0.07, 0, -2.21]]}, {"site": "O3", "mean": -2.17, "tensor": [[-2.12, -0.06, 0.02], [-0.07, -2.4, -0.18], [0.03, -0.24, -2.0]]}, {"site": "F", "mean": -1.42, "tensor": [[-1.44, 0, 0.14], [0, -1.4, 0], [0.01, 0, -1.43]]}], "infrared_active_frequencies_cm-1": [75, 79, 82, 88, 103, 106, 106, 113, 120, 129, 130, 147, 153, 154, 162, 164, 180, 183, 186, 189, 190, 199, 204, 219, 240, 300, 303, 356, 404, 411, 420, 442, 457, 671, 681, 692, 707, 724, 727, 752], "permittivity_that_each_adds": [0.0, 0.07, 0.0, 0.03, 0.7, 0.03, 0.01, 0.12, 1.05, 0.57, 0.99, 1.17, 0.02, 2.22, 1.7, 0.91, 0.01, 0.12, 0.11, 0.24, 0.07, 1.17, 0.19, 0.0, 0.04, 0.01, 0.02, 0.0, 0.09, 0.1, 0.1, 0.02, 0.0, 0.02, 0.02, 0.12, 0.03, 0.08, 0.0, 0.14], "other_optical_frequencies_cm-1": [55, 58, 66, 71, 72, 75, 80, 83, 87, 88, 94, 95, 99, 101, 103, 104, 108, 110, 118, 121, 122, 122, 134, 136, 141, 147, 149, 160, 163, 164, 166, 172, 181, 186, 186, 200, 201, 202, 209, 210, 222, 230, 242, 254, 299, 304, 306, 343, 347, 403, 404, 413, 422, 429, 444, 461, 674, 676, 692, 715, 720, 745, 752, 761, 768], "highest_polar_longitudinal_frequency_cm-1": 807}, "structure": {"cell": {"a": 10.441, "b": 8.136, "c": 7.259}, "sites": [["Ba", "4c", 0.035, 0.25, 0.0993], ["Ba", "8d", 0.1673, 0.0249, 0.6001], ["Al", "4c", 0.3976, 0.25, 0.8104], ["O", "4c", 0.2324, 0.25, 0.8704], ["O", "4c", 0.4898, 0.25, 0.0153], ["O", "8d", 0.0717, 0.5655, 0.1936], ["F", "4c", 0.2716, 0.25, 0.3372]], "relaxed_in": "r²SCAN", "starting_structure": "a guess, made by putting other elements into another crystal's structure, and relaxing or resizing it with learned potentials"}, "ground_state": {"method": "r²SCAN", "program": "dft", "energy_above_hull_meV_per_atom": 0, "magnetic_order": "none"}, "notes_on_the_results": {"notes": ["Of the 12.3 that the ions add to the mean permittivity, 2.22 comes from the vibration at 154 cm⁻¹ (kinetic energy 40% Ba, 36% F and 22% O), 1.70 from that at 162 cm⁻¹ (41% Ba, 33% O and 20% F) and 1.17 from that at 147 cm⁻¹ (74% Ba and 18% O). The lowest vibration that adds 0.1 or more is at 103 cm⁻¹ (85% Ba), and adds 0.70. The polar vibrations' mean frequency, weighted by what each adds and taken over inverse squares, is 150 cm⁻¹.", "The lowest optical vibration's kinetic energy is 99% Ba, and the highest one's 51% O and 49% Al.", "The structure's symmetry forbids piezoelectricity."]}, "run_times": {"this_property": ["r²SCAN DFPT Γ-point phonons, permittivity and Born charges with their ground state (36 atoms, 24 k-points, further k-points of its own for the field's response): 3.5 min on 16 vCPUs (Intel Xeon)."]}}